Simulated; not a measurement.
{"series": "On bare anatase TiO₂(101), a reagent converts the oxide: one Ti atom leaves with CH₃ ligands, and the rest of the reagent stays", "what_changes": "the reagent", "about": "These values are gathered from the members' own records, and the series may have further members that aren't given here. A pair of members is compared in the methods that have both. The methods disagree on it if two put it in opposite orders, each by more than any stated margin, and it's otherwise too close to tell if one is within that margin. Signs are counted likewise. A percentage is null where the mean size is within the margin. Agreement between methods doesn't show that they're right.", "quantities": [{"quantity": "the energy of the conversion, in eV", "methods_and_checks": ["A model of a step in thermal atomic layer etching. Materials and reagents are varied systematically, so this pair needn't be a known or workable etch. Each value is the energy of its equation's right side less the left, so a large positive one is a very unfavourable step. What isn't in square brackets is a gas. Each gas is the one written molecule, though some would condense or form dimers, as those of Al and Ga do strongly. A conversion counts from the free reagent and the bare surface, so it includes the binding of all that stays. The merely adsorbed reagent may lie far lower, so a negative value doesn't show that the oxide is etched. Plane-wave PAW DFT, with no zero-point terms. Learned potentials proposed the structures, r²SCAN+rVV10 converged them, and any other method is a single point on those. RPBE has no dispersion term, so can put a state that dispersion binds, as it does a large adsorbed molecule, far too high. This sort of step hasn't been checked against measurements on surfaces. With two or more ligands on the atom, one search alone can miss a far lower form. "], "members": [{"member": "Al(CH₃)₃", "note": "[surface] + 2 Al(CH₃)₃ → [converted surface, 2 CH₃] + Ti(CH₃)₄. By a learned potential, the surface with 2 Al in place of its Ti atom, and 2 CH₃ adsorbed is metastable by about 0.8 eV.", "r²SCAN+rVV10": -1.47, "HSE06-D3(BJ)": -1.46, "rev-vdW-DF2": -0.97, "RPBE": -0.02, "ωB97M-V": -1.59}, {"member": "Ga(CH₃)₃", "note": "[surface] + 2 Ga(CH₃)₃ → [converted surface, 2 CH₃] + Ti(CH₃)₄. By a learned potential, the surface with 2 Ga in place of its Ti atom, and 2 CH₃ adsorbed is metastable by about 0.2 eV.", "r²SCAN+rVV10": 2.02, "HSE06-D3(BJ)": 2.08, "rev-vdW-DF2": 2.53, "RPBE": 3.47, "ωB97M-V": 1.98}, {"member": "In(CH₃)₃", "note": "[surface] + 2 In(CH₃)₃ → [converted surface, 2 CH₃] + Ti(CH₃)₄. By a learned potential, the surface with 2 In in place of its Ti atom, and 2 CH₃ adsorbed is metastable by about 0.5 eV.", "r²SCAN+rVV10": 1.72, "HSE06-D3(BJ)": 1.86, "rev-vdW-DF2": 2.41, "RPBE": 3.49, "ωB97M-V": 1.76}, {"member": "Zn(CH₃)₂", "note": "[surface] + 2 Zn(CH₃)₂ → [converted surface] + Ti(CH₃)₄.", "r²SCAN+rVV10": 3.24, "HSE06-D3(BJ)": 3.29, "rev-vdW-DF2": 3.95, "RPBE": 4.57, "ωB97M-V": 3.24}], "agreement": {"margin": 0.03, "all methods but RPBE": {"on_each_member's_sign": {"agree": 4, "disagree": 0}, "on_each_pair's_order": {"agree": 6, "disagree": 0}}, "all methods": {"on_each_member's_sign": {"agree": 3, "disagree": 0, "too_close_to_tell": 1}, "on_each_pair's_order": {"agree": 5, "disagree": 0, "too_close_to_tell": 1}}, "HSE06-D3(BJ) against r²SCAN+rVV10": {"on_each_member's_sign": {"agree": 4, "disagree": 0}, "on_each_pair's_order": {"agree": 6, "disagree": 0}, "mean_difference": 0.065, "mean_absolute_difference_as_percent_of_the_mean_size": 3.1, "mean_absolute_difference_in_changes_between_members_as_percent_of_their_mean_size": 2.8}, "rev-vdW-DF2 against r²SCAN+rVV10": {"on_each_member's_sign": {"agree": 4, "disagree": 0}, "on_each_pair's_order": {"agree": 6, "disagree": 0}, "mean_difference": 0.603, "mean_absolute_difference_as_percent_of_the_mean_size": 28.5, "mean_absolute_difference_in_changes_between_members_as_percent_of_their_mean_size": 5.6}, "ωB97M-V against r²SCAN+rVV10": {"on_each_member's_sign": {"agree": 4, "disagree": 0}, "on_each_pair's_order": {"agree": 6, "disagree": 0}, "mean_difference": -0.03, "mean_absolute_difference_as_percent_of_the_mean_size": 2.4, "mean_absolute_difference_in_changes_between_members_as_percent_of_their_mean_size": 3.6}, "RPBE against r²SCAN+rVV10": {"on_each_member's_sign": {"agree": 3, "disagree": 0, "too_close_to_tell": 1}, "on_each_pair's_order": {"agree": 5, "disagree": 0, "too_close_to_tell": 1}, "mean_difference": 1.5, "mean_absolute_difference_as_percent_of_the_mean_size": 71.0, "mean_absolute_difference_in_changes_between_members_as_percent_of_their_mean_size": 9.1}}}]}